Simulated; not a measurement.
{"formula": "YRh2Pd3", "space_group": "Cmmm", "property": "orbital make-up of the electronic states", "method": {"name": "r²SCAN, with Löwdin's projections of the states", "program": "our DFT code", "known_error": "In our tests on 61 crystals, our DFT code and VASP agreed within 0.05 eV on a centre and 1 point on a share nine times in ten, but another choice of orbitals often changes a share by 10 to 60% of itself, and typically moves a centre by 0.1 eV, or by 0.3 for an early metal's d and 0.7 for a metal's p."}, "notes": ["Our DFT code projects the states on free atoms' orbitals, made orthogonal by Löwdin's method, and our own script averages over energy, so counts and shares are approximate.", "A shell's centre is the mean energy of the middle 80% of its filled states, over all its element's atoms, and its marks are the means around their 10% and 90% points. Its count includes its share of the bonds, so a formally empty shell has one too.", "Energies are from the Fermi level, and states are counted down to −12 eV, or −17 for Y 4d. A shell may have gaps between its marks, so its centre is a mean and needn't be a level. Weight in a distant band can pull a mark far out, and the centre too.", "Densities of states are of both spins, and are converged to about 5%, except beside narrow peaks and in dips. Those at the Fermi level are averaged over about 0.1 eV, so beside a steep edge they take in its tail.", "The rest of the states lies in shells that aren't named, such as most elements' outer s, or in no orbital, as between the atoms. Most metals' empty p shells aren't projected on, so their neighbours' counts and shares take in part of that weight.", "The d shell of Y is wide enough to take in part of the neighbours' states, so its weight in the filled states and at the Fermi level can be too high."], "values": {"filled_shells": {"Y 4d": {"electrons_per_atom": 1.8, "centre_eV": -2.56, "lower_mark_eV": -4.8, "upper_mark_eV": -0.7}, "Pd 4d": {"electrons_per_atom": 9.2, "centre_eV": -3.15, "lower_mark_eV": -4.9, "upper_mark_eV": -1.1}, "Rh 4d": {"electrons_per_atom": 8.3, "centre_eV": -2.35, "lower_mark_eV": -4.8, "upper_mark_eV": -0.5}}, "states_at_the_fermi_level_per_eV_per_atom": 0.81, "mean_states_per_eV_per_atom_in_ranges_from_the_fermi_level": {"−1.5 to 0 eV": 1.34, "−0.3 to 0 eV": 0.91, "0 to 0.3 eV": 0.8, "0 to 1.5 eV": 0.56}, "shares_at_the_fermi_level_percent": {"Rh 4d": 54, "Pd 4d": 33, "Y 4d": 4, "the rest": 9}, "states_at_the_fermi_level_per_eV_per_atom_of_its_element": {"Y 4d": 0.21, "Pd 4d": 0.53, "Rh 4d": 1.31}}, "structure": {"cell": {"a": 5.167, "b": 9.105, "c": 4.387}, "sites": [["Y", "2a", 0, 0, 0], ["Pd", "2c", 0.5, 0, 0.5], ["Pd", "4i", 0, 0.3307, 0], ["Rh", "4f", 0.25, 0.25, 0.5]], "relaxed_in": "r²SCAN", "starting_structure": "a guess, made by putting other elements into a known structure and scaling its cell"}, "ground_state": {"method": "r²SCAN", "program": "our DFT code", "energy_above_hull_meV_per_atom": 169, "magnetic_order": "none"}, "notes_on_the_results": {"notes": ["Within 1.5 eV of the Fermi level the density of states, per eV and atom and averaged over about 0.1 eV, is highest (1.92) at the lower end of that range. Within 1.5 eV of the Fermi level it is lowest (0.35) at +1.45 eV."]}, "run_times": {"this_property": ["Our DFT code, r²SCAN single point with density of states (6 atoms, 8×8×8 k-mesh, 15×15×15 k-mesh for the density of states): 20 s on 16 vCPUs (AMD EPYC)."]}}